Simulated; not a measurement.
{"material": "P6/mmm NdGa₂(10-12) on R-3c TeO₃(11-20)", "family": "metals on semiconductors and insulators", "design": {"substrate": "TeO3", "film": "NdGa2", "fit": 1}, "method": "Our DFT code. r²SCAN+rVV10 with PAW at 480 eV and a dipole correction, on two stoichiometric slabs that meet at one interface, in vacuum. A metal's slab is about 12 Å thick, and another's about 18 to 22 Å, or less in the densest crystals. The learned potential PET-MAD, with D3, thins the strained film, relaxes each slab's far face, and searches the placings of a few stored endings. It moves a magnetic metal, and some other magnets, only as a whole, and those thin as a usual metal does. For up to three pairs of endings, DFT then relaxes up to 6 Å on each side of the interface, with the rest of the film rigid, and the same atoms of each slab alone. The values are those of the pair with the highest work of separation less the cost of its two cuts, which is the potential's less what the bare slabs gain in DFT. Band edges are the unstrained bulk crystals' in HSE06, plus spin–orbit shifts from r²SCAN in VASP where an element is as heavy as Cu (in a magnet, only with Se, Br, Te or I). They are lined up by the atoms' potentials in each slab's middle, and followed to the interface along any field there. Where a metal's carriers enter r²SCAN's own bands, they are read just behind the relaxed atoms. The crystals were relaxed once beforehand in VASP's r²SCAN+rVV10, and PET-MAD ranked their faces.", "check_against_measurements": {"summary": "The barriers were compared with published measurements on 249 pairs, whatever face was measured and with a pair's two barriers related by its measured gap, and were 0.45 eV off for electrons and 0.53 for holes (root mean square), with the largest misses on wide gaps. Their differences between two substrates under one metal beat predicting none, though for electrons only narrowly without the gaps of over 5 eV, but those between two metals on one substrate didn't: they were 0.44 eV off against 0.38, though 70% of those measured at 0.2 eV or more had the right sign. The works were compared with those of 62 pairs, mostly from liquid drops on ceramics or glass and then raised by 28% (the median by which the solid metals' calculated surface energies exceed their liquids' measured surface tensions), and were 0.76 J/m² too high on average, most of all on nitrides, SiC and diamond, and their differences were worse than predicting none (1.04 against 0.54 J/m²). The dipole is unchecked. Where two metals' barriers were calculated to differ by 0.65 eV or more, the measured difference was typically a third of that, so a ranking of metals is the calculation's, and may not hold in real contacts. The 25 electron barriers that were calculated at 0.6 eV or less, with 1.5 eV or more for holes, were 0.5 eV too low on average. About a fifth of the library was added after this comparison: most of its magnets, ordered alloys and semimetals, every crystal of over 24 atoms, and those with Pr, Nd or a noble gas. Eleven electron barriers with those metals, seven of them Cr's, were then 0.77 eV off, or 0.43 without Cr on BN, which was 2.2 eV too low. Three more were stopped unfinished.", "properties": {"electron barrier": {"bar": "missed, with an error in a change of substrate of 0.63 eV, against a bar of 0.40 and 1.31 for predicting no change", "least_change_taken_as_resolved": "0.65 eV"}, "hole barrier": {"bar": "missed, with an error in a change of substrate of 0.80 eV, against a bar of 0.40 and 1.71 for predicting no change", "least_change_taken_as_resolved": "0.8 eV"}}, "failed": {"a barrier's change between two metals on one substrate": "an error of 0.44 eV, against a bar of 0.40 and 0.38 for predicting no change", "work of separation": "an error in a change of 1.04 J/m², against a bar of 0.45 and 0.54 for predicting no change"}}, "known_limit": "Against measurements of liquid metals on crystals with a gap, this method's works of separation did worse than predicting no change. They are those of ideal, clean faces, and can be many times the measured ones, above all on diamond, SiC and nitrides. Our DFT code often warns that a k-mesh, which is shifted off Γ, lacks the crystal's symmetry. For 107 bulk crystals with that warning, the HSE06 gaps were within 0.1 eV of VASP's. Its effect on the slabs is untested.", "no_result": "In the learned potential PET-MAD the two crystals' atoms mix at once, so the search found no abrupt interface.", "run_times": ["r²SCAN+rVV10 potentials and edges of a bulk crystal in our DFT code (8 atoms): 7 s on 16 vCPUs (Intel Xeon).", "HSE06 band edges of a bulk crystal in our DFT code (8 atoms): 11 s on 16 vCPUs (AMD EPYC)."]}